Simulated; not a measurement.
{"reaction": "Zr(N(CH3)2)4 + Si(NH2)4 → Zr(NHSi(NH2)3)(N(CH3)2)3 + HN(CH3)2", "site": "Si(NH2)4 stands for an amino group. The surface is silicon nitride.", "what": "Exchange. It breaks Zr–N and H–N, and makes Zr–N and H–N.", "about": "In area-selective deposition, unwanted growth often starts at a few sites or flaws of the surface that should stay bare. This is one first reaction at such a site, of a precursor, a fragment of one, an inhibitor, a co-reactant or a by-product. The second reactant is a small molecule that stands for one site of a surface, and its other groups only cap the bonds that would go on into the solid. It's free in the gas, so it lacks the solid's stiffness, crowding and neighbouring sites, and a cap that bends round and binds can set a value or a trend. Each molecule is taken as a monomer, though some dimerise, as many of Al's do. The entropies and rates are those of two free molecules, so they don't give a chance of sticking to a surface. The reaction was listed by rule, so the same pair may react faster in another way, and its molecules may never have been made. A complex may be held by a cap, and needn't be the lowest. Formulas show which atoms were joined at the start, and no multiple bonds.", "method": {"program": "PySCF 2.15.1, in Gaussian basis sets with density fitting. Elements beyond Kr have scalar-relativistic core potentials, and lighter ones no relativity.", "search": "The learned potential OrbMol-v2 searched each molecule's shapes, conformers and spins. It sought the path from random guesses with the bonds half made, and by drawing the free molecules together, and followed each saddle down on both sides. Isomers of one complex are taken to interconvert freely.", "structures": "The lowest few forms of each molecule and the lowest path's saddles were relaxed in ωB97X-D3(BJ), in def2-TZVP with def2-SVP on C and H. So were that path's intermediates, and the reactants' complex and the deepest one where the potential binds them by over 34 kJ/mol, in one whole spin. That functional also gave the harmonic vibrations (by finite differences), the dipoles, the Mayer bond orders and the Hirshfeld charges, whose free atoms are spherical, spin-restricted Hartree–Fock ones.", "energies": "Single points on those structures in def2-TZVPD, with no counterpoise correction. ωB97M-V is the main method, and each molecule has the spin that is lowest in it. Open shells are unrestricted, and so is a singlet saddle, pair's complex or molecule with a partly filled d shell, where ωB97X-D3(BJ) finds that lower. Those states were tested for stability only in that functional, from which the others start. The d⁰ molecules of Cr, Ru and Os were tested too, unless a doubt says otherwise, but are taken as open shells only where all four functionals prefer that by 8 kJ/mol or more, since exact exchange favours it. Other singlet molecules are restricted and untested. r²SCAN has no exact exchange, and usually puts barriers too low. Spin–orbit coupling is left out, but for the levels of free O, OH and halogen atoms, which are from separate first-order PBE0 runs in our DFT code.", "thermal_terms": "Ideal gases at 1 bar, of rigid rotors with unscaled harmonic vibrations, each in one conformer. The entropy of modes under about 100 cm⁻¹ is damped by Grimme's formula. All the methods share these terms.", "rates": "Transition-state theory from the free reactants over each saddle, with Eckart's tunnelling. That is in series with their meeting, as hard spheres 5 Å across, and with the products' parting, by detailed balance with such a meeting (or for a single product, with its falling apart at kT/h). They're forward rates, in the limit of high pressure, with any complex in a steady state. An error of 10 kJ/mol changes one eightfold at 300 °C. The shared entropies' error can be tenfold too, and isn't in the spread."}, "known_errors": ["Against measurements on small molecules, ωB97M-V missed three of our five marks. Its reaction enthalpies are off by 7 kJ/mol on average (8%) in 27 cases with no transition metal, which passed, and by 20 (24%) in 14 with one, which missed. Its 16 rates of abstraction are off threefold on average, which passed. Its 12 other rates are off twentyfold, and their changes between like cases by 106%, which missed. The worst are its only two of transition metals: Ti(NMe2)4 with NH3 is ten million times too slow, for no known reason, and Fe(CO)4 with H2, which changes spin, 20,000 times too fast. Its 20 activation energies are off by 7 kJ/mol (42%), which missed. In that order CCSD(T), which lacks that Ti case, is off by 6%, 16%, elevenfold, eightfold and 21%. Four more cases have no calculated rate. Nearly all the rates are of silanes and germanes, and none is of Mo, W, Ru, Rh or Ir, nor of an exchange between centres, a silylation, an addition to an oxo or a transfer of O.", "In 47 random cases with a rate, most of them small, a separate search from other random starts gave one over ten times higher in 1 (2%), by 300,000 times, and over ten times lower in 2.", "DFT refines only the potential's lowest saddle for a stage, unless that fails. ", "No site's model was checked against a measurement on a surface. So a small difference between two sites may be chance."], "molecules": {"Zr(N(CH3)2)4": {"spin": "singlet", "reacting_bonds": ["Zr–N 2.05 Å, order 0.90"], "charges_e": ["Zr +0.67"], "dipole_D": 0.02, "symmetry_number": 2}, "Si(NH2)4": {"spin": "singlet", "reacting_bonds": ["H–N 1.01 Å, order 0.95"], "dipole_D": 0.01, "symmetry_number": 4}, "Zr(NHSi(NH2)3)(N(CH3)2)3": {"spin": "singlet", "reacting_bonds": ["Zr–N 2.11 Å, order 0.81"], "charges_e": ["Zr +0.66"], "dipole_D": 2.68, "symmetry_number": 1}, "HN(CH3)2": {"spin": "singlet", "reacting_bonds": ["H–N 1.01 Å, order 0.98"], "dipole_D": 1.07, "symmetry_number": 1}}, "reaction_enthalpy_at_298_K_kJ_mol": {"ωB97M-V": -41.9, "PW6B95-D3(BJ)": -42.0, "PBE0-D3(BJ)": -39.2, "r²SCAN-D4": -34.0, "range": "8.0 kJ/mol, 20% of their mean size", "signs": "agree"}, "of_which_zero_point_kJ_mol": 3.5, "reaction_entropy_at_298_K_J_mol_K": 2.0, "ωB97M-V_reaction_free_energy_at_1_bar_kJ_mol": {"100 °C": -42.6, "200 °C": -42.6, "300 °C": -42.5, "400 °C": -42.4}, "paths": [{"whole_spin": "singlet", "tries": 224, "path": "The lowest found. A lower one may exist.", "stages": [{"saddle_between": "the reactants' complex and the products' complex, by descents on the potential, whose saddle is like this one", "imaginary_mode_cm-1": "1074i", "enthalpy_over_the_free_reactants_at_298_K_kJ_mol": {"ωB97M-V": -27.8, "PW6B95-D3(BJ)": -24.5, "PBE0-D3(BJ)": -25.2, "r²SCAN-D4": -22.9, "range": "4.9 kJ/mol, 20% of their mean size", "signs": "agree"}, "of_which_zero_point_kJ_mol": 1.0, "entropy_at_298_K_J_mol_K": -215.5, "parting": ["Zr–N 2.35 Å, order 0.47", "H–N 1.21 Å, order 0.53"], "forming": ["Zr–N 2.42 Å, order 0.41", "H–N 1.41 Å, order 0.32"], "other_bonds_between_the_two": ["Zr–N 2.45 Å, order 0.37"], "charge_on_the_first_reactants_atoms_e": -0.14, "structure_Å": "Zr 0.00 0.00 0.00; C 2.07 1.62 -1.60; H 2.17 2.72 -1.55; H 2.64 1.18 -0.78; H 2.54 1.29 -2.55; N 0.67 1.21 -1.54; C -0.08 1.75 -2.64; H 0.00 2.86 -2.69; H -1.15 1.50 -2.56; H 0.28 1.37 -3.62; C 2.12 0.89 1.96; H 1.55 1.80 1.68; H 2.07 0.78 3.06; H 3.19 1.08 1.70; N 1.60 -0.27 1.26; C 2.34 -1.47 1.61; H 3.41 -1.39 1.33; H 2.30 -1.68 2.70; H 1.92 -2.34 1.08; C -1.57 2.68 0.56; H -1.45 2.72 -0.53; H -2.66 2.84 0.77; H -1.05 3.56 0.99; N -1.07 1.44 1.10; C -1.25 1.38 2.53; H -2.32 1.33 2.84; H -0.74 0.50 2.96; H -0.83 2.27 3.04; C 0.09 -3.41 -0.68; H 0.74 -3.79 0.14; H 0.21 -4.12 -1.53; H -0.96 -3.52 -0.35; N 0.39 -2.05 -1.07; C 1.60 -2.00 -1.88; H 1.55 -2.71 -2.74; H 1.75 -0.99 -2.28; H 2.50 -2.27 -1.29; N -3.92 -0.05 0.53; H -4.85 0.04 0.14; H -3.53 0.83 0.81; Si -2.86 -1.23 -0.10; N -1.61 -1.45 1.15; H -1.26 -2.39 1.27; H -1.88 -1.08 2.05; N -1.81 -0.82 -1.39; H -0.83 -1.51 -1.53; H -2.18 -0.40 -2.23; N -3.81 -2.60 -0.47; H -3.55 -3.24 -1.20; H -4.51 -2.97 0.15"}], "lowest_complexes_found": [{"what": "the products' complex", "enthalpy_over_the_free_reactants_at_298_K_kJ_mol": {"ωB97M-V": -103.7, "PW6B95-D3(BJ)": -101.2, "PBE0-D3(BJ)": -88.8, "r²SCAN-D4": -85.9, "range": "17.8 kJ/mol, 19% of their mean size", "signs": "agree"}, "entropy_at_298_K_J_mol_K": -203.7, "parting": ["Zr–N 2.50 Å, order 0.27", "H–N 2.78 Å, order 0.00"], "forming": ["Zr–N 2.17 Å, order 0.77", "H–N 1.01 Å, order 0.93"], "other_bonds_between_the_two": ["Zr–N 2.46 Å, order 0.39"], "charge_on_the_first_reactants_atoms_e": 0.01}, {"what": "the reactants' complex", "enthalpy_over_the_free_reactants_at_298_K_kJ_mol": {"ωB97M-V": -73.3, "PW6B95-D3(BJ)": -77.7, "PBE0-D3(BJ)": -64.1, "r²SCAN-D4": -56.1, "range": "21.6 kJ/mol, 32% of their mean size", "signs": "agree"}, "entropy_at_298_K_J_mol_K": -238.0, "parting": ["Zr–N 2.34 Å, order 0.40", "H–N 1.01 Å, order 0.92"], "forming": ["Zr–N 2.43 Å, order 0.38", "H–N 2.68 Å, order 0.00"], "other_bonds_between_the_two": ["Zr–N 2.43 Å, order 0.37", "N–Si 2.00 Å, order 0.70"], "charge_on_the_first_reactants_atoms_e": -0.04}]}], "rates": {"°C": [100, 200, 300, 400], "log10_rate_constant_cm3_per_molecule_and_s": {"ωB97M-V": [-13.7, -14.2, -14.5, -14.7], "PW6B95-D3(BJ)": [-14.2, -14.6, -14.8, -15.0], "PBE0-D3(BJ)": [-14.1, -14.5, -14.8, -14.9], "r²SCAN-D4": [-14.4, -14.8, -15.0, -15.1], "range": [0.7, 0.6, 0.5, 0.4]}, "ωB97M-V_log10_chance_per_collision": [-4.1, -4.7, -5.1, -5.3], "ωB97M-V_limited_at_300_°C_by": "a saddle", "ωB97M-V_tunnelling_factor_at_the_highest_saddle": [1.0, 1.0, 1.0, 1.0]}, "doubts": ["Some of these results are doubtful; see the notes after them."], "notes_on_the_results": {"doubts": ["In the product the new group has bent back and binds the metal again (Zr–N 2.51 Å, order 0.29), which lowers its enthalpy and entropy. A surface may not allow that, unless it's by a neighbouring group of the site itself.", "The highest saddle is also held by another of the model's groups (Zr–N 2.45 Å, order 0.37). Unless that is a neighbouring group of the site itself, a surface may not offer it, so the saddle may lie too low.", "Its highest saddle lies below the free reactants in electronic energy, where transition-state theory overstates the rate. No barrier was sought on the way into the complex before it."]}, "run_times": ["search over shapes, conformers and spins, with the learned potential OrbMol-v2, 2 runs (37 to 40 atoms): 177 to 186 s each on 16 vCPUs (AMD EPYC, Intel Xeon).", "ωB97X-D3(BJ) relaxations and vibrations, and single points in four functionals, in PySCF (37 atoms): 5,723 s on 16 vCPUs (AMD EPYC).", "search over shapes, conformers and spins, with the learned potential OrbMol-v2, 2 runs (10 to 13 atoms): 25 to 44 s each on 4 vCPUs (AMD EPYC).", "ωB97X-D3(BJ) relaxations and vibrations, and single points in four functionals, in PySCF (13 atoms): 249 s on 8 vCPUs (AMD EPYC).", "ωB97X-D3(BJ) relaxations and vibrations, and single points in four functionals, in PySCF (40 atoms): 14,636 s on 32 vCPUs (Intel Xeon).", "ωB97X-D3(BJ) relaxations and vibrations, and single points in four functionals, in PySCF (10 atoms): 95 s on 4 vCPUs (AMD EPYC).", "search for a reaction's path, with the learned potential OrbMol-v2 (50 atoms): 3,195 s on 16 vCPUs (AMD EPYC).", "ωB97X-D3(BJ) saddle search and vibrations, and single points in four functionals, in PySCF (50 atoms): 17,243 s on 32 vCPUs (AMD EPYC).", "ωB97X-D3(BJ) relaxation of a complex, its vibrations, and single points in four functionals, in PySCF, 2 runs (50 atoms): 19,369 to 27,418 s each on 32 vCPUs (AMD EPYC).", "search for a reaction's path, with the learned potential OrbMol-v2 (50 atoms): 2,591 s on 32 vCPUs (AMD EPYC)."]}